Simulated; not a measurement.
{"formula": "CaMn8S16", "space_group": "P-3m1", "property": "magnetic ground state among collinear orders", "method": {"name": "r²SCAN+rVV10", "program": "dft", "known_error": "On metals of V to Ni other than oxides and halides in our tests, it told rightly whether a magnet has a net moment or is an antiferromagnet in 82 of 96, made strong magnets' net moments 14% too large on average, and gave moments to 13 of 22 that have no magnetic order. Its competing phases and elements may have used one too. Put on one zero, their energies agreed within 0.13 meV per atom in nine of ten, but about one magnetic run in fifty ended in another state."}, "notes": ["The moments are spins alone, and a site's is that within a sphere whose radius is about 0.4 of its atom's shortest bond.", "A label such as Mn1 counts that element's sites, in the structure's order.", "The polarisation is averaged over about 0.1 eV.", "Without a U, r²SCAN+rVV10 can turn an insulating sulfide or selenide with moments into a metal, as r²SCAN did GaV₄S₈ in our tests, though most such metals had no gap in HSE06 either.", "r²SCAN+rVV10 can give a metal moments that are too large, or that the real one lacks, and can choose the wrong order."], "caution": "Some of these results are doubtful; see the notes after them.", "structure": {"cell": {"a": 6.796, "c": 12.05}, "sites": [["Ca", "1a", 0, 0, 0], ["Mn", "2c", 0, 0, 0.2785], ["Mn", "6i", 0.4977, 0.5023, 0.2754], ["S", "2d", "1/3", "2/3", 0.1643], ["S", "2d", "1/3", "2/3", 0.6183], ["S", "6i", 0.1669, 0.8331, 0.3846], ["S", "6i", 0.167, 0.833, 0.8353]], "relaxed_in": "r²SCAN+rVV10", "starting_structure": "a guess, made by putting other elements into another crystal's structure, and relaxing or resizing it with learned potentials"}, "values": {"magnetic_order": "ferromagnetic", "kind_of_order_is_decided_in_this_method": false, "net_moment_μB_per_formula_unit": 26.0, "magnetisation_T": 0.63, "site_moments_μB": {"Mn1": 3.22, "Mn2": 3.24, "S1": -0.09, "S2": -0.11, "S3": -0.13, "S4": -0.05}, "spin_polarisation_at_fermi_level_percent": 100, "whole_band_gap_of_the_insulating_spin_eV": 0.91, "list_of_orders": [{"order": "parallel spins", "energy_meV_per_magnetic_atom": 0}, {"order": "spins opposed in none of the Mn2–Mn2 pairs at 3.35 Å, none of the Mn1–Mn2 pairs at 3.40 Å and all of the Mn2–Mn2 pairs at 6.64 Å", "energy_meV_per_magnetic_atom": 1.7}, {"order": "spins opposed in 1/3 of the Mn2–Mn2 pairs at 3.35 Å, 1/6 of the Mn1–Mn2 pairs at 3.40 Å and 1/3 of the Mn2–Mn2 pairs at 6.64 Å", "energy_meV_per_magnetic_atom": 16.1}]}, "ground_state": {"method": "r²SCAN+rVV10", "program": "dft", "energy_above_hull_meV_per_atom": 34}, "notes_on_the_results": {"notes": ["By their coarse meshes of k-points, the list's energies can be several meV off.", "The magnetic order is undecided, since the lowest states are too close to rank with confidence. One of them has opposed spins and no net moment, and the values are for another.", "This is the lowest state found from 37 collinear starts. The list's distances and energies, per Mn, are from rougher runs with fewer k-points, on the structure relaxed from parallel spins. With the two compared states relaxed and with the full k-points, the best other state lies 2.1 meV per Mn higher. The list leaves out further states, from +20 up.", "It is a half-metal, with its gap in the minority spin."]}}